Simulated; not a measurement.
{"formula": "Ca4Pd3Si", "space_group": "Pmm2", "property": "Bader charges", "method": {"name": "r²SCAN, with Bader's analysis of the density", "program": "our DFT code", "known_error": "In our tests on over 100 crystals, our DFT code's and VASP's mean charges of an element differed by 0.01 e in the median, and by about 0.3 e at most, in perchlorates, where our DFT code's match a calculation with all the electrons."}, "notes": ["A Bader charge is not an oxidation state: in a salt it's usually smaller, and in an alloy it also counts how the atoms share the space.", "Our own script averages the atoms' charges, and gives any maximum of the density on a bond between two like atoms of a non-metal or metalloid to those atoms.", "Electrons between the atoms, as in an electride, count as an atom's unless the density has a maximum there."], "values": {"mean_charges_e": {"Ca": 1.36, "Pd": -1.5, "Si": -0.93}, "mean_basin_volumes_Å3": {"Ca": 15.3, "Pd": 33.8, "Si": 30.8}}, "structure": {"cell": {"a": 4.187, "b": 4.264, "c": 10.823}, "sites": [["Ca", "1a", 0, 0, 0], ["Ca", "1b", 0, 0.5, 0.2937], ["Ca", "1c", 0.5, 0, 0.5111], ["Ca", "1d", 0.5, 0.5, 0.7845], ["Pd", "1a", 0, 0, 0.724], ["Pd", "1b", 0, 0.5, 0.5679], ["Pd", "1c", 0.5, 0, 0.1954], ["Si", "1d", 0.5, 0.5, 0.0934]], "relaxed_in": "r²SCAN", "starting_structure": "a guess, made by putting other elements into a known structure and scaling its cell"}, "ground_state": {"method": "r²SCAN", "program": "our DFT code", "energy_above_hull_meV_per_atom": 80, "magnetic_order": "none"}, "run_times": {"this_property": ["Our DFT code, r²SCAN single point with Bader charges (8 atoms, 432 k-points): 30 s on 4 vCPUs (AMD EPYC)."]}}